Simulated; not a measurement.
{"capacitor": "A film of tetragonal (P4mm) BaTiO₃ (001), 17 cation planes thick, ending in BaO, at the polar bulk's lattice, between Pd(001) electrodes", "model": "It's a periodic stack at 0 K, which starts as one domain with abrupt, coherent interfaces, though the search may move their outermost anions. One slab of the electrode joins the film's top to the next image's bottom, which shorts the capacitor. The cell's area is 15.7 Å², each plane has 1 of the film's cations, and the electrodes are strained onto it. All but three planes at each face of the film move sideways as one, so in its middle the octahedra can't tilt, nor the film polarise in its plane. Each electrode is centred on the fourfold axis of a simple perovskite's cell, and the stack is held to whatever symmetry it has.", "method": "Plane-wave PAW DFT in VASP 6.6.1 at 520 eV, with 6 irreducible k-points, Gaussian smearing of 0.15 eV and no spin. For each face the learned potential PET-MAD proposed structures, from the registries that keep a simple perovskite's fourfold axis, at one orientation of the electrode. Where it found several low ones, they were ranked by three DFT steps each, in a film of 9 cation planes whose middle was held as in the bulk. The whole stack's atoms and its third cell vector were then relaxed in r²SCAN+rVV10, with PET-MAD proposing the steps. Every other method is a single point on that structure. A barrier is the distance from the Fermi level to the film's band edge, extrapolated to its outermost cations along the straight line of the electrostatic potential at its middle's atoms, whose slope is the field. In a polar (001) fluorite that line is fitted with a tail from each face, which falls to 31% a plane, so its field is the one that the middle would have without the faces' distortions. r²SCAN+rVV10's edges are those of a crystal that repeats the film's middle, on a Γ-centred mesh and without spin–orbit coupling. Each other method's edges are those, moved by its difference from r²SCAN+rVV10 in the bulk. r²SCAN+rVV10, PBEsol, LDA and RPBE, whose gaps are too small, are each self-consistent in the whole stack, as is TASK, whose gap is wider. The values with HSE06's edges keep r²SCAN+rVV10's potential and Fermi level in the stack. Here HSE06 is also self-consistent in the whole stack, electrode included, on a coarser mesh of 3 irreducible k-points. Its difference from r²SCAN+rVV10 on that mesh is added to r²SCAN+rVV10's values on the usual one. A hybrid isn't reliable in metals, so neither HSE06 value is a reference for the other. As a second code, Quantum ESPRESSO 7.5 repeats PBEsol on the same structure and k-points, with PseudoDojo's norm-conserving pseudopotentials at 84 Ry.", "known_errors": "These ideal interfaces miss our marks against measured ones, which are rough, oxidised and full of defects. Our 52 barriers with HSE06's edges are a mean of 0.6 eV (28%) off, counting three that we couldn't calculate as wholly wrong, and their changes between electrodes 0.47 eV (94%), with 71% of signs right. In GaN the Fermi level always came out too near the valence band, by up to 1.2 eV. In our own tests, HSE06 in the whole stack differed from its edges alone by a mean of 0.15 eV, and by up to 0.7 (25%). An electrode twice as thick moved two stacks' barriers by up to 0.07 eV (3%), and Quantum ESPRESSO matched VASP's PBEsol barriers to a mean of 0.01 eV (under 1%). Faces of nearly the same energy can have very different barriers, and the search can miss a lower one. Between HfO₂, Hf₀.₅Zr₀.₅O₂ and ZrO₂ on one electrode, beyond the usual shift between those films, 30% of the barriers differed by over 0.25 eV (14% of their mean), and the worst by 2.5 eV, which can reverse the change on switching. So such a difference may come from the face that was found, and not from the film or electrode.", "numerical_checks": "The relaxation took 7 DFT points, and left a largest force of 0.027 eV/Å. A single point with spin ended with moments of up to 0.44 µB, on Pd, and an energy 0.067 eV a cell lower. A finer k-mesh moves PBEsol's barriers by up to 0.017 eV (1.0% of its gap), and the voltage across the film from -0.256 to -0.263 V (by 3%). Spin moves r²SCAN+rVV10's barriers by up to 0.023 eV (1.0% of its gap), and the voltage across the film from -0.302 to -0.330 V (by 9%).", "the_film's_bulk": {"lattice": "stress-free", "atoms_in_its_cell": 5, "that_cell's_r²SCAN+rVV10_edges_A": [3.965, 3.965, 4.061], "angles_deg": [90.0, 90.0, 90.0], "gaps_eV": {"r²SCAN+rVV10": 2.23, "PBEsol": 1.83, "LDA": 1.78, "RPBE": 1.91, "TASK": 2.62, "HSE06": 3.33}, "the_polar_phase's_r²SCAN+rVV10_polarisation_across_the_film_uC_per_cm2": 34.4, "its_PBEsol_optical_permittivity": 5.65}, "the_electrodes": {"crystal": "fcc Pd", "face": "Pd(001)", "r²SCAN+rVV10_bulk_a_b_c_A": [3.899, 3.899, 3.899], "principal_strains_to_fit_the_film_percent": [1.7, 1.7], "atomic_planes": 5, "atoms_in_its_first_plane": {"Pd": 2}}, "outcome_polarised_upwards": "It stays polar, with 92% of the bulk's polarisation across its middle.", "barriers_at_the_bottom_and_top_eV": {"HSE06's edges on r²SCAN+rVV10's line-up": {"for_electrons": [1.63, 1.33], "for_holes": [1.69, 2.0]}, "r²SCAN+rVV10": {"for_electrons": [1.24, 0.94], "for_holes": [0.98, 1.28]}, "PBEsol": {"for_electrons": [1.04, 0.79], "for_holes": [0.78, 1.03]}, "LDA": {"for_electrons": [1.0, 0.72], "for_holes": [0.77, 1.05]}, "RPBE": {"for_electrons": [1.1, 0.84], "for_holes": [0.8, 1.07]}, "TASK": {"for_electrons": [1.47, 1.08], "for_holes": [1.15, 1.54]}, "HSE06 in the whole stack": {"for_electrons": [1.72, 1.43], "for_holes": [1.6, 1.89]}, "PBEsol in Quantum ESPRESSO": {"for_electrons": [1.04, 0.82], "for_holes": [0.78, 1.0]}}, "upward_field_in_the_film_MV_per_cm": {"r²SCAN+rVV10": -0.9, "PBEsol": -0.8, "LDA": -0.9, "RPBE": -0.8, "TASK": -1.2, "HSE06 in the whole stack": -0.9, "PBEsol in Quantum ESPRESSO": -0.7}, "barriers_on_the_coarser_mesh_eV": {"r²SCAN+rVV10": {"for_electrons": [1.24, 0.97], "for_holes": [0.98, 1.25]}, "HSE06": {"for_electrons": [1.72, 1.46], "for_holes": [1.6, 1.86]}}, "run_times": ["search for an interface's structure with the learned potential PET-MAD, 2 runs (27 atoms): 26 to 27 s each on 8 vCPUs (AMD EPYC).", "first relaxation of a capacitor with the learned potential PET-MAD, 3 runs (32 to 52 atoms): 11 to 15 s each on 8 vCPUs (Intel Xeon).", "PBEsol single points of a capacitor, and of a crystal that repeats its film's middle, in Quantum ESPRESSO (52 atoms): 1,097 s on 32 vCPUs (AMD EPYC)."]}